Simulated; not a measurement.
{"formula": "ScSiTe3", "space_group": "P-31m", "property": "effective masses", "method": {"name": "r²SCAN+rVV10 without spin–orbit coupling or phonons, as the bare bands' conductivity masses, averaged over each edge's carriers at 300 K", "program": "The DFT code and BoltzTraP2 26.3.1", "known_error": "In our tests against HSE06 with spin–orbit coupling, r²SCAN's mean masses were 8% off for the electrons of 12 semiconductors and 13% off for the holes of nine, which were mostly too light."}, "notes": ["A carrier's mass is the harmonic mean over directions.", "The distance to the next band is the least at one k-point, among the states within 0.1 eV of the edge.", "Spin–orbit coupling on its heavy atoms can change the masses markedly.", "Spin–orbit coupling splits a degenerate valence top, and can make the holes' density-of-states mass lighter.", "Coordinates of k are in the reciprocal axes of the conventional cell.", "The remaining notes are on the crystal's structure and ground state.", "Without spin–orbit coupling, a narrow gap in r²SCAN+rVV10 of a compound of Sb, Te, Hg or Tl can be too wide as well as too narrow.", "With spin–orbit coupling a gap in r²SCAN+rVV10 is usually too narrow, so it needn't be nearer the real one than the gap without."], "values": {"electron_mass_mₑ": 0.66, "electron_masses_by_direction_mₑ": {"in the ab plane": 0.46, "along c": 5.7}, "electron_density_of_states_mass_mₑ": 1.4, "effective_density_of_conduction_states_at_300_K_per_cm3": 4e+19, "conduction_bottom_at": "near k = (0.67, −0.33, 0.1)", "distance_to_the_next_conduction_band_eV": 0.64, "hole_mass_mₑ": 0.46, "hole_masses_by_direction_mₑ": {"in the ab plane": 0.32, "along c": 3.1}, "hole_density_of_states_mass_mₑ": 1.2, "effective_density_of_valence_states_at_300_K_per_cm3": 3.4e+19, "valence_top_at": "Γ", "distance_to_the_next_valence_band_eV": 0.0}, "structure": {"cell": {"a": 7.023, "c": 7.161}, "sites": [["Sc", "2c", "1/3", "2/3", 0], ["Si", "2e", 0, 0, 0.1596], ["Te", "6k", 0.3433, 0, 0.2591]], "relaxed_in": "r²SCAN+rVV10", "starting_structure": "a guess, made by putting other elements into another crystal's structure, and relaxing or resizing it with learned potentials"}, "ground_state": {"method": "r²SCAN+rVV10", "program": "dft", "energy_above_hull_meV_per_atom": 0, "magnetic_order": "none"}, "notes_on_the_results": {"notes": ["Two bands meet at the valence top."]}, "run_times": {"this_property": ["r²SCAN+rVV10 single point with band energies, 2 runs (10 atoms, 81 k-points): 14 s (bands at 33 k-points) and 29 s (bands at 1 k-point) on 4 vCPUs (AMD EPYC).", "r²SCAN+rVV10 single point with band energies, 5 runs (10 atoms, 81 k-points): from 11 s (bands at 184 k-points) to 31 s (bands at 320 k-points) on 16 vCPUs, summing to 84 s.", "BoltzTraP2, band interpolation and Boltzmann transport (10 atoms, 4 bands, 670 irreducible k-points): 18 s on 4 vCPUs (AMD EPYC).", "Together these used 26 vCPU-minutes."]}}